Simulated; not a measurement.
{"series": "Diffusion of S in place of Co, with one Co vacancy, along grain boundaries of CoSi2 (fluorite)", "what_changes": "the boundary", "about": "These values are gathered from the members' own records, and the series may have further members that aren't given here. A pair of members is compared in the methods that have both. The methods disagree on it if two put it in opposite orders, each by more than any stated margin, and it's otherwise too close to tell if one is within that margin. Signs are counted likewise. A percentage is null where the mean size is within the margin. Agreement between methods doesn't show that they're right.", "quantities": [{"quantity": "migration barrier in the easiest direction, in eV"}, {"quantity": "segregation energy of the lowest state, in eV (negative where it's bound)", "methods_and_checks": ["r²SCAN forms and saddles in the DFT code, from a learned potential's search, with the other methods as single points on those structures, scaled to their own lattices. They're at 0 K, with one defect in a small periodic cell. Each migration barrier counts from the lowest state in its own cell, so a boundary that binds the mover can have a higher one than the crystal and still carry more. A migration barrier leaves out the cost of forming the defect. Antisites weren't sought beside a guest, while one of the host's own defects stands for any small group that was found with that atom less or more. Too few measurements could be compared to pass or fail our migration barriers in conducting compounds. The mean error of r²SCAN was 1.56 eV for 3 loosely measured activation energies of guests in films of TiN (205% of their size, with all of ours too high). Such measurements disagree widely, and a film may have open gaps between its grains. The perfect crystal's energy, from which a segregation energy counts, is corrected to a cell of 324 sites, by r²SCAN's change there, in every method. "], "members": [{"member": "Σ3 (112)[1-10] symmetric tilt boundary", "note": "For S in place of Co, with one Co vacancy, at the boundary: in this narrow cell it can travel through its periodic image, by a closed row of displaced atoms or by leaving a part of itself behind, which is no lone defect's route. Such forms, and the hops whose proposed paths do so, were set aside. For S in place of Co, with one Co vacancy, at the boundary: its route along [1-10] passes a form with an atom on another element's site, and such routes weren't sought systematically. For S in place of Co, with one Co vacancy, in the perfect crystal: its route in any direction passes a form with an atom on another element's site, and such routes weren't sought systematically.", "r²SCAN": -1.16, "PBEsol": -1.18, "RPBE": -0.99}, {"member": "Σ9 (221)[1-10] symmetric tilt boundary", "note": "At the boundary its lowest form is S on Si and an empty site of Si, which in r²SCAN is 1.32 eV under the lowest listed one with no antisite. For S in place of Co, with one Co vacancy, at the boundary: its lowest form has an atom on another element's site, and might come apart. Such forms weren't sought systematically, so other cells may have one that was missed. In r²SCAN, at the relaxations' settings, it lies 0.22 eV under the lowest relaxed form with none, from which its barriers would be that much lower. For S in place of Co, with one Co vacancy, at the boundary: its route along [1-10] passes a form with an atom on another element's site, and such routes weren't sought systematically. For S in place of Co, with one Co vacancy, in the perfect crystal: its route in any direction passes a form with an atom on another element's site, and such routes weren't sought systematically.", "r²SCAN": -1.63, "PBEsol": -1.59, "RPBE": -1.45}, {"member": "Σ11 (113)[1-10] symmetric tilt boundary", "note": "For S in place of Co, with one Co vacancy, in the perfect crystal: its route in any direction passes a form with an atom on another element's site, and such routes weren't sought systematically. At the boundary a lone Co vacancy's lowest route passes through antisites in r²SCAN. Those weren't sought systematically beside the guest, so the guest's barrier may be too high, and its values don't compare with that vacancy's.", "r²SCAN": -2.53, "PBEsol": -2.12, "RPBE": -2.16}, {"member": "Σ5 (310)[001] symmetric tilt boundary", "note": "At the boundary its lowest form is Si on Co, Si on Co and an empty site of Si, which in r²SCAN is 1.88 eV under the lowest listed one with no antisite. For S in place of Co, with one Co vacancy, at the boundary: in this narrow cell it can travel through its periodic image, by a closed row of displaced atoms or by leaving a part of itself behind, which is no lone defect's route. Such forms, and the hops whose proposed paths do so, were set aside. For S in place of Co, with one Co vacancy, at the boundary: its lowest form has an atom on another element's site, and might come apart. Such forms weren't sought systematically, so other cells may have one that was missed. In r²SCAN, at the relaxations' settings, it lies 1.62 eV under the lowest relaxed form with none, from which its barriers would be that much lower. The relaxed hops of its routes don't pass that form, so its barriers assume equilibrium between the forms, and leaving it may take more. For S in place of Co, with one Co vacancy, at the boundary: its route along [1-30] passes a form with an atom on another element's site, and such routes weren't sought systematically. For S in place of Co, with one Co vacancy, in the perfect crystal: its route in any direction passes a form with an atom on another element's site, and such routes weren't sought systematically. At the boundary a lone Co vacancy's lowest form has antisites in r²SCAN. Those weren't sought systematically beside the guest, so the pair may be only metastable, and its values don't compare with that vacancy's.", "r²SCAN": -3.57, "PBEsol": -3.0, "RPBE": -2.85}], "agreement": {"margin": 0.05, "all methods": {"on_each_member's_sign": {"agree": 4, "disagree": 0}, "on_each_pair's_order": {"agree": 6, "disagree": 0}}, "PBEsol against r²SCAN": {"on_each_member's_sign": {"agree": 4, "disagree": 0}, "on_each_pair's_order": {"agree": 6, "disagree": 0}, "mean_difference": 0.25, "mean_absolute_difference_as_percent_of_the_mean_size": 11.7, "mean_absolute_difference_in_changes_between_members_as_percent_of_their_mean_size": 26.3}, "RPBE against r²SCAN": {"on_each_member's_sign": {"agree": 4, "disagree": 0}, "on_each_pair's_order": {"agree": 6, "disagree": 0}, "mean_difference": 0.36, "mean_absolute_difference_as_percent_of_the_mean_size": 16.2, "mean_absolute_difference_in_changes_between_members_as_percent_of_their_mean_size": 22.6}}}, {"quantity": "migration barrier in the easiest direction less the perfect crystal's, in eV"}, {"quantity": "activation energy of that mover's dilute flux in the easiest direction less the perfect crystal's, in eV (with the segregation energy counted)", "methods_and_checks": ["r²SCAN forms and saddles in the DFT code, from a learned potential's search, with the other methods as single points on those structures, scaled to their own lattices. They're at 0 K, with one defect in a small periodic cell. Each migration barrier counts from the lowest state in its own cell, so a boundary that binds the mover can have a higher one than the crystal and still carry more. A migration barrier leaves out the cost of forming the defect. Antisites weren't sought beside a guest, while one of the host's own defects stands for any small group that was found with that atom less or more. Too few measurements could be compared to pass or fail our migration barriers in conducting compounds. The mean error of r²SCAN was 1.56 eV for 3 loosely measured activation energies of guests in films of TiN (205% of their size, with all of ours too high). Such measurements disagree widely, and a film may have open gaps between its grains. The perfect crystal's energy, from which a segregation energy counts, is corrected to a cell of 324 sites, by r²SCAN's change there, in every method. "], "members": [{"member": "Σ3 (112)[1-10] symmetric tilt boundary", "note": "For S in place of Co, with one Co vacancy, at the boundary: in this narrow cell it can travel through its periodic image, by a closed row of displaced atoms or by leaving a part of itself behind, which is no lone defect's route. Such forms, and the hops whose proposed paths do so, were set aside. For S in place of Co, with one Co vacancy, at the boundary: its route along [1-10] passes a form with an atom on another element's site, and such routes weren't sought systematically. For S in place of Co, with one Co vacancy, in the perfect crystal: its route in any direction passes a form with an atom on another element's site, and such routes weren't sought systematically.", "r²SCAN": -1.12, "PBEsol": -1.09, "RPBE": -1.0}, {"member": "Σ9 (221)[1-10] symmetric tilt boundary", "note": "At the boundary its lowest form is S on Si and an empty site of Si, which in r²SCAN is 1.32 eV under the lowest listed one with no antisite. For S in place of Co, with one Co vacancy, at the boundary: its lowest form has an atom on another element's site, and might come apart. Such forms weren't sought systematically, so other cells may have one that was missed. In r²SCAN, at the relaxations' settings, it lies 0.22 eV under the lowest relaxed form with none, from which its barriers would be that much lower. For S in place of Co, with one Co vacancy, at the boundary: its route along [1-10] passes a form with an atom on another element's site, and such routes weren't sought systematically. For S in place of Co, with one Co vacancy, in the perfect crystal: its route in any direction passes a form with an atom on another element's site, and such routes weren't sought systematically.", "r²SCAN": -2.28, "PBEsol": -2.28, "RPBE": -2.12}, {"member": "Σ11 (113)[1-10] symmetric tilt boundary", "note": "For S in place of Co, with one Co vacancy, in the perfect crystal: its route in any direction passes a form with an atom on another element's site, and such routes weren't sought systematically. At the boundary a lone Co vacancy's lowest route passes through antisites in r²SCAN. Those weren't sought systematically beside the guest, so the guest's barrier may be too high, and its values don't compare with that vacancy's.", "r²SCAN": -1.63, "PBEsol": -1.29, "RPBE": -1.39}, {"member": "Σ5 (310)[001] symmetric tilt boundary", "note": "At the boundary its lowest form is Si on Co, Si on Co and an empty site of Si, which in r²SCAN is 1.88 eV under the lowest listed one with no antisite. For S in place of Co, with one Co vacancy, at the boundary: in this narrow cell it can travel through its periodic image, by a closed row of displaced atoms or by leaving a part of itself behind, which is no lone defect's route. Such forms, and the hops whose proposed paths do so, were set aside. For S in place of Co, with one Co vacancy, at the boundary: its lowest form has an atom on another element's site, and might come apart. Such forms weren't sought systematically, so other cells may have one that was missed. In r²SCAN, at the relaxations' settings, it lies 1.62 eV under the lowest relaxed form with none, from which its barriers would be that much lower. The relaxed hops of its routes don't pass that form, so its barriers assume equilibrium between the forms, and leaving it may take more. For S in place of Co, with one Co vacancy, at the boundary: its route along [1-30] passes a form with an atom on another element's site, and such routes weren't sought systematically. For S in place of Co, with one Co vacancy, in the perfect crystal: its route in any direction passes a form with an atom on another element's site, and such routes weren't sought systematically. At the boundary a lone Co vacancy's lowest form has antisites in r²SCAN. Those weren't sought systematically beside the guest, so the pair may be only metastable, and its values don't compare with that vacancy's.", "r²SCAN": -1.11, "PBEsol": -1.02, "RPBE": -0.88}], "agreement": {"margin": 0.05, "all methods": {"on_each_member's_sign": {"agree": 4, "disagree": 0}, "on_each_pair's_order": {"agree": 5, "disagree": 0, "too_close_to_tell": 1}}, "PBEsol against r²SCAN": {"on_each_member's_sign": {"agree": 4, "disagree": 0}, "on_each_pair's_order": {"agree": 5, "disagree": 0, "too_close_to_tell": 1}, "mean_difference": 0.115, "mean_absolute_difference_as_percent_of_the_mean_size": 7.5, "mean_absolute_difference_in_changes_between_members_as_percent_of_their_mean_size": 26.9}, "RPBE against r²SCAN": {"on_each_member's_sign": {"agree": 4, "disagree": 0}, "on_each_pair's_order": {"agree": 5, "disagree": 0, "too_close_to_tell": 1}, "mean_difference": 0.187, "mean_absolute_difference_as_percent_of_the_mean_size": 12.2, "mean_absolute_difference_in_changes_between_members_as_percent_of_their_mean_size": 10.7}}}]}